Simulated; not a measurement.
{"material": "amorphous Si₄₁Sc₂₂Ta₂₁La₁₆ oxynitride with 9% N", "family": "silicate, aluminate and oxynitride glasses", "design": {"Al": 0, "Mg": 0, "Sr": 0, "La": 16, "Y": 0, "Sc": 22, "Ta": 21, "Ti": 0, "nitrogen": 9}, "nominal_atomic_percent": {"Si": 14.47, "Sc": 7.77, "Ta": 7.41, "La": 5.65, "O": 58.87, "N": 5.82}, "method": "One small cell of this glass, which a learned potential quenched from the melt. r²SCAN in the DFT code relaxed the atoms without spin, in a cell whose volume the potential had set, and HSE06 was run on the result. A gap lies between a cell's highest filled and lowest empty levels at Γ, so tail and defect states count. The formation energy is from the elements' crystals and O₂ and N₂ molecules, with no correction. The quench is many orders of magnitude faster than any real melt's, and the glass has no hydrogen or pores, so a deposited film may be denser or lighter. This composition may crystallise, unmix or lose nitrogen when it is really melted.", "check_against_measurements": "None of these values has been checked against measurements.", "atoms_in_the_cell": {"La": 4, "N": 4, "O": 46, "Sc": 6, "Si": 11, "Ta": 6}, "shows_crystalline_order": false, "formation_energy_ev_per_atom": -3.054, "r2scan_gap_ev": 3.458, "hse06_gap_ev": 4.476, "relaxation": {"converged": true, "steps": 10, "energy_change_ev": -0.195, "largest_force_left_ev_per_angstrom": 0.055}, "structure_from_the_learned_potential": {"cubic_cell_side_angstrom": 10.213, "positions_angstrom": {"La": [[0.264, 5.251, 3.842], [8.033, 4.473, 0.699], [6.818, 6.049, 7.571], [3.205, 1.586, 5.338]], "N": [[1.775, 8.009, 3.002], [1.255, 7.077, 8.249], [3.945, 7.632, 8.043], [4.139, 7.233, 3.363]], "O": [[8.663, 1.835, 1.383], [3.956, 7.832, 0.936], [9.261, 2.174, 7.229], [4.468, 0.039, 7.479], [3.87, 4.161, 0.472], [2.462, 4.625, 8.005], [2.607, 5.365, 2.646], [3.607, 10.027, 3.473], [10.113, 10.04, 2.569], [0.513, 9.314, 7.142], [0.695, 3.017, 2.899], [2.152, 6.15, 5.295], [6.723, 6.434, 2.235], [4.487, 5.729, 6.193], [7.355, 6.468, 4.949], [6.826, 8.933, 3.764], [7.938, 6.609, 9.848], [8.209, 4.586, 3.238], [5.443, 0.151, 1.617], [4.478, 2.254, 8.872], [5.568, 2.04, 6.441], [2.294, 9.785, 9.66], [9.474, 8.634, 9.297], [6.18, 2.736, 0.683], [7.418, 8.97, 0.768], [3.457, 8.74, 5.602], [6.11, 8.351, 6.471], [8.83, 7.446, 6.97], [8.557, 10.012, 5.898], [9.622, 7.673, 1.542], [9.509, 7.957, 4.141], [5.717, 4.668, 4.011], [6.036, 4.519, 9.104], [1.456, 2.933, 9.956], [1.732, 1.42, 7.209], [9.278, 4.526, 8.404], [5.15, 1.811, 3.755], [0.039, 4.785, 0.976], [0.736, 1.069, 4.731], [3.135, 3.689, 4.606], [6.718, 0.879, 8.759], [10.149, 4.268, 5.829], [1.962, 6.661, 0.571], [7.559, 4.027, 6.396], [8.274, 1.896, 4.206], [3.262, 1.78, 1.804]], "Sc": [[5.841, 8.278, 2.081], [0.844, 4.894, 9.395], [2.434, 1.528, 9.08], [6.621, 2.823, 4.882], [2.26, 3.488, 1.508], [7.047, 0.856, 0.517]], "Si": [[4.571, 8.719, 6.866], [9.092, 3.79, 6.941], [4.428, 0.983, 2.554], [8.587, 7.944, 0.277], [10.058, 8.028, 7.888], [0.115, 8.459, 2.801], [2.858, 6.93, 2.003], [5.095, 3.493, 9.93], [5.478, 1.311, 7.871], [7.013, 5.626, 3.591], [3.175, 8.517, 3.962]], "Ta": [[10.205, 0.763, 6.406], [7.844, 8.416, 5.187], [2.713, 6.179, 7.12], [9.643, 1.631, 2.995], [2.708, 8.004, 9.553], [3.875, 5.372, 4.385]]}}, "structure_relaxed_by_dft": {"cubic_cell_side_angstrom": 10.213, "positions_angstrom": {"La": [[0.246, 5.212, 3.838], [8.0, 4.479, 0.715], [6.885, 6.006, 7.575], [3.187, 1.613, 5.364]], "N": [[1.779, 8.028, 3.0], [1.234, 7.067, 8.264], [3.919, 7.637, 8.055], [4.139, 7.222, 3.373]], "O": [[8.616, 1.839, 1.404], [3.941, 7.823, 0.937], [9.25, 2.166, 7.251], [4.446, 0.049, 7.423], [3.886, 4.159, 0.467], [2.467, 4.654, 7.971], [2.622, 5.371, 2.635], [3.613, 10.041, 3.525], [10.117, 10.043, 2.577], [0.534, 9.34, 7.16], [0.67, 2.998, 2.871], [2.133, 6.109, 5.274], [6.723, 6.421, 2.251], [4.468, 5.769, 6.18], [7.371, 6.465, 4.95], [6.831, 8.928, 3.776], [7.945, 6.625, 9.841], [8.181, 4.558, 3.259], [5.434, 0.105, 1.625], [4.445, 2.246, 8.841], [5.565, 2.073, 6.434], [2.302, 9.786, 9.663], [9.482, 8.663, 9.319], [6.143, 2.688, 0.649], [7.417, 8.96, 0.786], [3.427, 8.693, 5.616], [6.098, 8.355, 6.466], [8.85, 7.476, 6.985], [8.579, 10.017, 5.862], [9.615, 7.68, 1.556], [9.504, 7.944, 4.146], [5.704, 4.67, 4.027], [6.024, 4.507, 9.085], [1.503, 2.972, 9.979], [1.727, 1.46, 7.233], [9.277, 4.557, 8.374], [5.194, 1.815, 3.733], [10.202, 4.819, 0.969], [0.778, 1.052, 4.765], [3.142, 3.682, 4.487], [6.689, 0.847, 8.742], [10.194, 4.235, 5.83], [1.95, 6.654, 0.554], [7.598, 4.027, 6.364], [8.327, 1.932, 4.241], [3.284, 1.749, 1.802]], "Sc": [[5.864, 8.254, 2.078], [0.83, 4.948, 9.445], [2.413, 1.544, 9.092], [6.649, 2.813, 4.866], [2.336, 3.47, 1.545], [7.019, 0.841, 0.509]], "Si": [[4.563, 8.709, 6.858], [9.119, 3.776, 6.933], [4.448, 0.962, 2.571], [8.595, 7.951, 0.28], [10.066, 8.065, 7.907], [0.105, 8.462, 2.812], [2.844, 6.94, 1.997], [5.084, 3.475, 9.901], [5.466, 1.308, 7.851], [7.012, 5.617, 3.615], [3.189, 8.511, 3.965]], "Ta": [[10.205, 0.779, 6.412], [7.843, 8.413, 5.201], [2.672, 6.198, 7.098], [9.629, 1.625, 2.97], [2.72, 8.026, 9.558], [3.874, 5.384, 4.393]]}}, "run_times": ["a learned potential's quench at 7 K/ps in LAMMPS, 4 melts to a run, 4 runs (399 to 402 atoms): 2,473 to 3,801 s each on 4 vCPUs (AMD EPYC, Intel Xeon).", "a learned potential's quench of 6 small cells in LAMMPS (82 atoms): 240 s on 4 vCPUs (AMD EPYC).", "r²SCAN relaxation, 6 runs (77 to 82 atoms): 58 to 120 s each on 16 vCPUs (Intel Xeon).", "r²SCAN single point, 6 runs (77 to 82 atoms): 11 to 29 s each on 16 vCPUs (AMD EPYC, Intel Xeon).", "HSE06 single point, 6 runs (77 to 82 atoms): 24 to 35 s each on 16 vCPUs (Intel Xeon)."]}